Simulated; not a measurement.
{"series": "Local modes of N on a site of O paired with another defect, in litharge-type SnO", "what_changes": "the partner, with the pair's charge", "about": "These values are gathered from the members' own records, and the series may have further members that aren't given here. A pair of members is compared in the methods that have both. The methods disagree on it if two put it in opposite orders, each by more than any stated margin, and it's otherwise too close to tell if one is within that margin. Signs are counted likewise. A percentage is null where the mean size is within the margin. Agreement between methods doesn't show that they're right.", "quantities": [{"quantity": "the harmonic wavenumber of the highest local vibrational mode of the defect's light atoms and their neighbours, in cm⁻¹", "methods_and_checks": ["Plane-wave PAW DFT in VASP, by finite displacements, in cells of 64 to 224 sites. Each method relaxes the defect itself, on one fixed lattice. A mode counts as local only outside the host's phonon bands, so a defect with none may still vibrate faster than one whose mode lies in a gap between them. Another method's value is for the mode that is highest in r²SCAN, though it may not be that method's own highest. It's r²SCAN's value times their ratio, which may be from a smaller cell or fewer k-points. A small v is a vacancy. For modes of heavier atoms, r²SCAN passed a check against 45 measured lines in semiconductors, with none in an oxide. It found no mode for one. Its harmonic values of the rest were 2.0% off on average and 9% at worst, and its changes between defects in one host were 8% off, with the right sign in 269 of the 270 that were over 3%. HSE06 was about 2% off, and PBEsol and RPBE 3 to 4% too low."], "members": [{"member": "N_O–v_O(+1)", "note": "In r²SCAN it lies 11% above the host's phonon bands. The light atom with the largest share is N (72%), which is nearest to Sn at 2.15 Å and Sn at 2.16 Å.", "r²SCAN": 594.0, "HSE06": 596.0, "PBEsol": 573.0, "RPBE": 581.0}, {"member": "N_O–v_O(-1)", "note": "In r²SCAN it lies 5% above the host's phonon bands, but so near them that the longest longitudinal optical waves, which the cell lacks, may reach it. The light atom with the largest share is N (74%), which is nearest to Sn at 2.16 Å and Sn at 2.16 Å.", "r²SCAN": 563.0, "HSE06": 564.0, "PBEsol": 543.0, "RPBE": 561.0}, {"member": "F_O–N_O(0)", "note": "In r²SCAN it lies 9% above the host's phonon bands. The light atom with the largest share is N (70%), which is nearest to Sn at 2.16 Å and Sn at 2.16 Å.", "r²SCAN": 581.0, "HSE06": 584.0, "PBEsol": 553.0, "RPBE": 558.0}, {"member": "In_Sn–N_O(-1)", "note": "In r²SCAN it lies 9% above the host's phonon bands. The light atom with the largest share is N (77%), which is nearest to Sn at 2.15 Å and Sn at 2.15 Å.", "r²SCAN": 580.0, "HSE06": 580.0, "PBEsol": 560.0, "RPBE": 568.0}, {"member": "In_Sn–N_O(0)", "note": "In r²SCAN it lies 9% above the host's phonon bands. The light atom with the largest share is N (76%), which is nearest to Sn at 2.15 Å and Sn at 2.16 Å.", "r²SCAN": 581.0, "HSE06": 577.0, "PBEsol": 558.0, "RPBE": 566.0}], "agreement": {"margin": 10.0, "all methods": {"on_each_member's_sign": {"agree": 5, "disagree": 0}, "on_each_pair's_order": {"agree": 4, "disagree": 0, "too_close_to_tell": 6}}, "HSE06 against r²SCAN": {"on_each_member's_sign": {"agree": 5, "disagree": 0}, "on_each_pair's_order": {"agree": 7, "disagree": 0, "too_close_to_tell": 3}, "mean_difference": 0.4, "mean_absolute_difference_as_percent_of_the_mean_size": 0.3, "mean_absolute_difference_in_changes_between_members_as_percent_of_their_mean_size": 25.4}, "PBEsol against r²SCAN": {"on_each_member's_sign": {"agree": 5, "disagree": 0}, "on_each_pair's_order": {"agree": 6, "disagree": 0, "too_close_to_tell": 4}, "mean_difference": -22.4, "mean_absolute_difference_as_percent_of_the_mean_size": 3.9, "mean_absolute_difference_in_changes_between_members_as_percent_of_their_mean_size": 30.2}, "RPBE against r²SCAN": {"on_each_member's_sign": {"agree": 5, "disagree": 0}, "on_each_pair's_order": {"agree": 4, "disagree": 0, "too_close_to_tell": 6}, "mean_difference": -13.0, "mean_absolute_difference_as_percent_of_the_mean_size": 2.2, "mean_absolute_difference_in_changes_between_members_as_percent_of_their_mean_size": 71.4}}}]}